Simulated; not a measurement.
{"series": "Single impacts of Ar at 25 eV on β-Si₃N₄(0001) with 6.0 NH₂ and 6.0 NH per nm², after 6.0 exchanges per nm² of NH₂ for Cl, along the normal", "what_changes": "the aim", "about": "These values are gathered from the members' own records, and the series may have further members that aren't given here. A pair of members is compared in the methods that have both. The methods disagree on it if two put it in opposite orders, each by more than any stated margin, and it's otherwise too close to tell if one is within that margin. Signs are counted likewise. A percentage is null where the mean size is within the margin. Agreement between methods doesn't show that they're right.", "quantities": [{"quantity": "the share of its energy that the projectile takes away, in %", "methods_and_checks": ["Each value is from one trajectory of a neutral atom into a slab at rest, by Born–Oppenheimer dynamics in VASP in the functional that is named. It hasn't been checked against measurements. The periodic cells are small, which can change what leaves and the damage. Such cells were tested against much larger ones with Ar, on a learned potential. Where either cell lost an atom off its top, both lost as many in about 70%. The counts of broken bonds differed by 28% of their mean. Bonds are judged by distance."], "members": [{"member": "a point 0.1 Å from the highest Si atom", "note": "In r²SCAN: The Ar is reflected, and keeps 2.32 eV (9.3% of its energy). Nothing else leaves within 442 fs. No bond is left broken or new.", "r²SCAN": 9.3}, {"member": "point 1 of an evenly scattered sequence", "note": "In r²SCAN: The Ar is reflected, and keeps 3.68 eV (14.7% of its energy). Nothing else leaves within 293 fs. Once relaxed, atoms of the slab that have moved by over 1 Å: 1 H (it began 0.7 Å above the host's top). The furthest move is 3.90 Å. Bonds between its remaining atoms that are broken: 1 N–H. New ones: 1 N–H (1.08 Å).", "r²SCAN": 14.7}]}, {"quantity": "the projectile's greatest depth beneath the host's highest atom, in Å", "methods_and_checks": ["Each value is from one trajectory of a neutral atom into a slab at rest, by Born–Oppenheimer dynamics in VASP in the functional that is named. It hasn't been checked against measurements."], "members": [{"member": "a point 0.1 Å from the highest Si atom", "r²SCAN": -1.64}, {"member": "point 1 of an evenly scattered sequence", "r²SCAN": -0.19}]}, {"quantity": "the greatest kinetic energy of any of the slab's atoms, in eV", "methods_and_checks": ["Each value is from one trajectory of a neutral atom into a slab at rest, by Born–Oppenheimer dynamics in VASP in the functional that is named. It hasn't been checked against measurements."], "members": [{"member": "a point 0.1 Å from the highest Si atom", "r²SCAN": 11.01}, {"member": "point 1 of an evenly scattered sequence", "r²SCAN": 4.81}]}, {"quantity": "the potential energy at the step with the greatest force on the projectile, in eV", "methods_and_checks": ["Single points in VASP on structures from one r²SCAN trajectory for each member, counted from the slab at rest and the projectile far away. All the methods share those structures, and what an impact leaves is partly chance, so their agreement doesn't make a jump between members a trend. No such energy has been checked against a measurement."], "members": [{"member": "a point 0.1 Å from the highest Si atom", "r²SCAN": 9.21, "r²SCAN+rVV10": 9.08, "PBEsol": 8.57, "RPBE": 9.36}, {"member": "point 1 of an evenly scattered sequence", "r²SCAN": 11.78, "r²SCAN+rVV10": 11.58, "PBEsol": 10.94, "RPBE": 12.34}], "agreement": {"margin": 0.2, "all methods": {"on_each_member's_sign": {"agree": 2, "disagree": 0}, "on_each_pair's_order": {"agree": 1, "disagree": 0}}, "r²SCAN+rVV10 against r²SCAN": {"on_each_member's_sign": {"agree": 2, "disagree": 0}, "on_each_pair's_order": {"agree": 1, "disagree": 0}, "mean_difference": -0.165, "mean_absolute_difference_as_percent_of_the_mean_size": 1.6, "mean_absolute_difference_in_changes_between_members_as_percent_of_their_mean_size": 2.7}, "PBEsol against r²SCAN": {"on_each_member's_sign": {"agree": 2, "disagree": 0}, "on_each_pair's_order": {"agree": 1, "disagree": 0}, "mean_difference": -0.74, "mean_absolute_difference_as_percent_of_the_mean_size": 7.1, "mean_absolute_difference_in_changes_between_members_as_percent_of_their_mean_size": 7.8}, "RPBE against r²SCAN": {"on_each_member's_sign": {"agree": 2, "disagree": 0}, "on_each_pair's_order": {"agree": 1, "disagree": 0}, "mean_difference": 0.355, "mean_absolute_difference_as_percent_of_the_mean_size": 3.4, "mean_absolute_difference_in_changes_between_members_as_percent_of_their_mean_size": 16.0}}}]}